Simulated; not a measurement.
{"step": "CH3C(C)CH* + O* → CH2C(C)CH* + OH*", "face": "Ru(10-15)", "method": "r²SCAN+rVV10 single points in two plane-wave PAW programs, our DFT code and VASP 6.6.1 (at 600 eV, mostly on its GW or hard potentials, with real-space projectors and from a rough start in RPBE), on a saddle and the minima on its two sides, as rev-vdW-DF2 made them from a learned potential's path. They share the slab of 80 atoms, the k-mesh and the smearing. Both values are without spin, so that they can be compared. rev-vdW-DF2 found no moment at the saddle, though r²SCAN may have a lower, magnetic state. The minima needn't be the lowest states of the reactants and products, and a star marks what is adsorbed. This tests the programs, and says nothing of the functional's own error.", "bonded": {"before": "C to 3 Ru; C to 1 Ru; C to 2 Ru; O to 2 Ru", "top": "C to 3 Ru; C to 2 Ru; O to 2 Ru", "after": "C to 3 Ru; C to 2 Ru; O to 2 Ru"}, "top_above_the_minimum_before_it_eV": {"our DFT code": 1.044, "VASP": 1.04, "difference": "0.004 eV, 0.4% of their mean size"}, "top_above_the_minimum_after_it_eV": {"our DFT code": 0.406, "VASP": 0.399, "difference": "0.007 eV, 1.7% of their mean size"}, "run_times": ["r²SCAN+rVV10 single point on a slab in our DFT code, with a search for lower electronic states, 3 runs (89 atoms): 272 to 392 s each on 16 vCPUs (AMD EPYC, Intel Xeon)."]}